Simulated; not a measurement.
{"formula": "Mg2GaO2(BO3)", "space_group": "Pbam", "property": "lattice thermal conductivity", "of": {"temperature_K": 600}, "method": {"name": "the phonons' Boltzmann equation with three-phonon, four-phonon and isotope scattering, and wave-like tunnelling between branches, on forces from r²SCAN", "program": "The DFT code, phono3py 4.13 and FourPhonon 1.3, with our own scripts for the force constants", "known_error": "In our test of r²SCAN near 300 K on 44 crystals that are bonded in three dimensions, it lay typically 13% above single crystals' measured values and 50% above polycrystals', and one in ten was off by a factor of 2."}, "notes": ["The crystal is taken as perfectly ordered, and any mixing of its elements on one kind of site, as in a solid solution, would usually lower the conductivity, and greatly if their masses differ widely.", "The conductivity is a mean over directions, for the perfect lattice as it is at 0 K, whether or not that survives to this temperature.", "The force constants were fitted to the forces in 40 randomly displaced supercells, with Born charges found by perturbation theory with r²SCAN.", "The strongest bonds set the cubic forces' share, which says little of a loosely held atom.", "The carriers' medians are weighted by the heat that each mode carries, and that of the free path needn't be the product of the other two. These medians follow whichever modes still carry the heat, so more scattering can raise them.", "The carriers' speed along a direction is only its part that way, and the figures that name no direction are of the mean.", "Branches are counted from the lowest at each wavevector.", "The phonons' mesh has 117 wavevectors, and a listed mode's share of the heat is that of all its equivalent wavevectors together. The modes nearest Γ also stand for the longer waves that the mesh misses, so their shares, and those of the lowest frequencies, depend on the mesh.", "Tunnelling between branches is in the conductivity, and is left out of the shares of the heat and of the medians.", "An element's sites are numbered in the order in which the structure lists them.", "Wavevectors q are in the reciprocal axes of the conventional cell.", "The remaining notes are on the crystal's structure and ground state.", "The gap in r²SCAN is typically 20 to 30% too narrow, by our tests."], "structure": {"cell": {"a": 9.226, "b": 12.252, "c": 2.969}, "sites": [["Mg", "2a", 0, 0, 0], ["Mg", "2d", 0, 0.5, 0.5], ["Mg", "4g", 0.0012, 0.2812, 0], ["Ga", "4h", 0.2392, 0.1159, 0.5], ["B", "4h", 0.2278, 0.8601, 0.5], ["O", "4g", 0.1104, 0.1431, 0], ["O", "4g", 0.1199, 0.577, 0], ["O", "4h", 0.1238, 0.358, 0.5], ["O", "4h", 0.1502, 0.9568, 0.5], ["O", "4h", 0.1515, 0.7622, 0.5]], "relaxed_in": "r²SCAN", "starting_structure": "a guess, made by putting other elements into another crystal's structure, and relaxing or resizing it with learned potentials"}, "values": {"conductivity_W_per_m_K": 5.8, "conductivity_by_axis_W_per_m_K": {"a": 4.2, "b": 4.2, "c": 9.2}, "isotopically_pure_conductivity_W_per_m_K": 6.0, "conductivity_in_100_nm_grains_W_per_m_K": 4.9, "conductivity_by_axis_within_one_100_nm_grain_W_per_m_K": {"a": 3.5, "b": 3.4, "c": 7.9}, "frequency_below_which_heat_is_carried_in_100_nm_grains_cm-1": {"50%": 120, "90%": 346}, "percent_of_heat_by_the_lowest_three_branches_in_100_nm_grains": 38, "lattice_thermal_diffusivity_mm2_per_s": 1.5, "isochoric_heat_capacity_MJ_per_m3_K": 3.89, "heat_carriers": {"median_free_path_nm": 12, "median_speed_km_per_s": 4.2, "median_lifetime_ps": 2.7, "percent_of_heat_capacity_that_carries_half_the_heat": 0.94}, "heat_carriers_along_the_best_direction": {"median_speed_km_per_s": 3.9, "median_lifetime_ps": 1.5, "percent_of_heat_capacity_that_carries_half_the_heat": 1.3}, "heat_carriers_along_the_worst_direction": {"median_speed_km_per_s": 3.4, "median_lifetime_ps": 4.4, "percent_of_heat_capacity_that_carries_half_the_heat": 0.14}, "frequency_below_which_heat_is_carried_cm-1": {"50%": 108, "90%": 309}, "percent_of_heat_by_frequency_cm-1": {"0 to 50": 8, "50 to 100": 35, "100 to 150": 19, "150 to 200": 9, "200 to 250": 12, "250 to 300": 6, "300 to 350": 3, "350 to 400": 2, "400 to 450": 1, "over 450": 4}, "percent_of_heat_by_branch": {"1": 14, "2": 19, "3": 11, "4": 7, "5": 3, "6": 8, "7 to 108": 38}, "modes_that_carry_the_most_heat": [{"branch": 6, "at": "q = (1/3, 0, 0)", "equivalent_wavevectors": 2, "frequency_cm-1": 108, "speed_km_per_s": 8.1, "lifetime_ps": 6.4, "percent_of_heat": 4.5}, {"branch": 3, "at": "q = (0, 0, 1/13)", "equivalent_wavevectors": 2, "frequency_cm-1": 75, "speed_km_per_s": 8.5, "lifetime_ps": 8.6, "percent_of_heat": 4.1}, {"branch": 2, "at": "q = (1/3, 1/3, 1/13)", "equivalent_wavevectors": 8, "frequency_cm-1": 85, "speed_km_per_s": 5.8, "lifetime_ps": 3.9, "percent_of_heat": 3.5}, {"branch": 2, "at": "q = (0, 0, 1/13)", "equivalent_wavevectors": 2, "frequency_cm-1": 32, "speed_km_per_s": 3.9, "lifetime_ps": 32, "percent_of_heat": 3.2}, {"branch": 2, "at": "q = (1/3, 0, 1/13)", "equivalent_wavevectors": 4, "frequency_cm-1": 78, "speed_km_per_s": 5.7, "lifetime_ps": 6.2, "percent_of_heat": 3.2}, {"branch": 1, "at": "q = (0, 1/3, 0)", "equivalent_wavevectors": 2, "frequency_cm-1": 32, "speed_km_per_s": 3.5, "lifetime_ps": 32, "percent_of_heat": 3.0}, {"branch": 4, "at": "q = (0, 1/3, 1/13)", "equivalent_wavevectors": 4, "frequency_cm-1": 96, "speed_km_per_s": 7.0, "lifetime_ps": 4.3, "percent_of_heat": 2.7}, {"branch": 4, "at": "q = (0, 1/3, 0)", "equivalent_wavevectors": 2, "frequency_cm-1": 80, "speed_km_per_s": 8.3, "lifetime_ps": 4.5, "percent_of_heat": 2.4}], "heat_capacity_weighted_anharmonic_linewidth_percent_of_frequency": 3.2, "cubic_forces_at_classical_thermal_displacements_percent_of_harmonic": 19, "four_phonon_percent_of_heat_carrying_phonons_scattering": 10, "tunnelling_percent_of_conductivity": 18}, "ground_state": {"method": "r²SCAN", "program": "dft", "energy_above_hull_meV_per_atom": 0, "magnetic_order": "none"}, "notes_on_the_results": {"notes": ["The conductivity would be 10% higher without four-phonon scattering, and 1% lower in the relaxation-time approximation.", "Our own correction for the longest sound waves, which phono3py's mesh samples poorly, gives 13% of the conductivity.", "The grains' walls are taken to scatter every phonon. The conductivity in grains includes 1.1 W/(m K) of tunnelling, which was calculated again with the walls' scattering added to the modes' widths. The values by axis within one grain include tunnelling.", "Tunnelling isn't calculated again for the mean values without four-phonon scattering and with one isotope of each element, but is held at 1.1 W/(m K).", "By the fitted force constants, the lowest optical mode at Γ is 81 cm⁻¹, moving the atoms mostly along c, with 43% of its kinetic energy on Ga, 34% on O and 22% on Mg; and the lowest mode of the waves that double the cell, at q = (0, 1/2, 0), is 47 cm⁻¹, moving the atoms mostly along c, with 37% of its kinetic energy on O, 37% on Ga and 23% on Mg (11% on Mg3). A mode can be low because its atoms are heavy, so these shares needn't show which atom is held most loosely.", "A separate calculation of its harmonic spectrum, by frozen waves, found no imaginary mode at its own wavevectors."]}, "run_times": {"this_property": ["Drawing of randomly displaced supercells: 2 s on 4 vCPUs (AMD EPYC).", "r²SCAN single point, 44 runs: from 10 s (144 atoms, 2 k-points) to 70 s (180 atoms, 2×2×2 k-mesh) on 16 vCPUs (Intel Xeon), summing to 16 min.", "r²SCAN DFPT permittivity and Born charges with their ground state (36 atoms, 28 k-points, further k-points of its own for the field's response): 35 s on 16 vCPUs (Intel Xeon).", "phono3py and FourPhonon, phonon Boltzmann transport with three-phonon scattering and randomly sampled four-phonon processes, after a fit of force constants to given forces (36 atoms, 117 three-phonon q-points): 6.7 min on 16 vCPUs (AMD EPYC).", "Together these used 6.2 vCPU-hours."]}}